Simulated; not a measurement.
{"material": "F-43m CdTe(100) on I4/mmm Ba₂ZrO₄(001)", "family": "junctions of semiconductors and insulators", "design": {"substrate": "Ba2ZrO4", "film": "CdTe", "fit": 1}, "method": "One abrupt interface between two stoichiometric slabs in vacuum, at 0 K, with the film strained to the substrate. Indices are on the axes of each space group's standard setting. Each crystal was relaxed beforehand in r²SCAN+rVV10 in VASP. The learned potential PET-MAD ranked its faces and endings, and with D3 chose the arrangement, and but for magnetic metals and some other magnets set the film's thinning and inner displacements and each slab's far face, which DFT holds as they are. r²SCAN+rVV10 in our DFT code (PAW, 480 eV, dipole correction) relaxed up to 6 Å on each side of the interface, and the same atoms of each slab alone, for up to three pairs of endings. The values are those of the pair with the highest work of separation less the cost of its two cuts, which is the potential's less what the bare slabs gain in DFT. Band edges are those of the unstrained bulk crystals in HSE06, plus any spin–orbit shift from r²SCAN in VASP, lined up by the atoms' potentials in each slab's middle, and followed to the interface along any field there.", "check_against_measurements": {"summary": "The valence offsets were compared with published measurements on 103 pairs, whatever face was measured, and the conduction offsets on 40, many of them derived from measured gaps. They were 0.91 and 0.93 eV off (root mean square). Half of the valence offsets were within 0.38 eV, but 19 missed by over 1 eV, and the worst by 3.9 eV. Sorted afterwards, those with a face that is said to be made neutral by a partly filled plane, or with a warning of a field, did no better than predicting no change, and those with a gap of over 6 eV were about 1.2 eV off. The work and the dipole are unchecked. About a fifth of the library was added after this comparison: most of its magnets, ordered alloys and semimetals, every crystal of over 24 atoms, and those with Pr, Nd or a noble gas.", "properties": {"valence offset": {"bar": "missed, with a mean error in a change of 0.92 eV, against a bar of 0.35 and 1.76 for predicting no change", "least_change_taken_as_resolved": "0.95 eV"}, "conduction offset": {"bar": "missed, with a mean error in a change of 0.70 eV, against a bar of 0.35 and 1.42 for predicting no change", "least_change_taken_as_resolved": "0.95 eV"}}}, "known_limit": "Our DFT code often warns that a k-mesh, which is shifted off Γ, lacks the crystal's symmetry. For 107 bulk crystals with that warning, the HSE06 gaps were within 0.1 eV of VASP's. Its effect on the slabs is untested.", "warnings": ["Nothing tests how far the two crystals would react in time, or whether this interface could be grown. Other faces, endings or oxygen contents can give very different values."], "caution": "Some of these results are doubtful; see the notes after them.", "substrate": {"formula": "Ba2ZrO4", "space_group": "I4/mmm", "lattice_lengths_A": [4.182, 4.182, 13.431], "face": "(001)", "cells_in_the_ending": 1, "outer_planes_before_relaxing": "BaO, ZrO₂ at 2.1 Å", "on_the_relaxed_bare_face": "each element's outermost atom lies at a depth of 0.0 Å for O, 0.1 Å for Ba and 2.1 Å for Zr", "hse06_gap_eV": 4.61, "r2scan_rvv10_gap_without_spin_orbit_coupling_eV": 3.61, "spin_orbit_coupling_included": true, "bare_ionisation_energy_eV": 4.76, "bare_electron_affinity_eV": 0.15}, "film": {"formula": "CdTe", "space_group": "F-43m", "lattice_lengths_A": [6.527, 6.527, 6.527], "face": "(100)", "cells_in_the_ending": 2, "outer_planes_before_relaxing": "Cd, Te₂ at 1.6 Å", "on_the_relaxed_bare_face": "each element's outermost atom lies at a depth of 0.0 Å for Cd and 0.0 Å for Te", "note": "The lattice lengths are the unstrained crystal's, and the bare levels the strained film's.", "hse06_gap_eV": 1.29, "r2scan_rvv10_gap_without_spin_orbit_coupling_eV": 1.17, "spin_orbit_coupling_included": true, "bare_ionisation_energy_eV": 5.33, "bare_electron_affinity_eV": 4.04}, "fit": "4 cells of CdTe(100) on 5 of Ba₂ZrO₄(001), with [01-1] along [2-10], in 87.4 Å² and 161 atoms; the film is strained by +1.3% and +1.3% in the plane and −1.8% along its normal", "values": {"valence_offset_eV": 1.72, "conduction_offset_eV": -1.6, "work_of_separation_J_per_m2": 0.62, "shortest_distance_across_A": 2.17, "interface_dipole_eV": 2.29, "alignment": "straddling (type I), with the lower conduction edge in CdTe and the higher valence edge in CdTe"}, "standard_errors": {}, "definitions": {"valence_offset_eV": "The film's valence edge less the substrate's.", "conduction_offset_eV": "The film's conduction edge less the substrate's.", "work_of_separation_J_per_m2": "The energy to part the interface into two relaxed slabs, with the film still strained.", "shortest_distance_across_A": "The shortest distance between an atom of the substrate and one of the film.", "interface_dipole_eV": "How far joining raises the film's levels against the substrate's, from where a common vacuum level puts them."}, "search": ["the learned potential PET-MAD, with D3's dispersion, relaxed 32 placings of 2 pairs of endings, and has a work of separation of 0.62 J/m² for this one", "Ba₂ZrO₄ ends, before relaxing and in one cell of its face, in BaO, ZrO₂ at 2.1 Å", "CdTe(100) is made neutral by a partly filled outer plane, and ends, before relaxing and in 2 cells of its face, in Cd, Te₂ at 1.6 Å"], "other_endings": ["in the same DFT with CdTe ending in Te, Cd₂ at 1.6 Å, which ranks 0.56 J/m² behind: valence offset +0.60 eV, conduction offset −2.72 eV, dipole +2.12 eV and work of separation 0.31 J/m², with a bare ionisation energy of 6.28 eV for CdTe and Te–O nearest across (its joined cell's furthest atom, of Te, moved 1.21 Å; less sure, for a rearranged joined cell)"], "bonding": "shortest distance across 2.17 Å (Cd–O, the film's atom first); contacts within 1.17 times their covalent radii and 0.7 Å of both atoms' shortest: Cd–O 2.3 per nm² at 2.17 Å, Te–Ba 6.9 per nm² at 3.49–3.95 Å", "structure": {"cell_A": [[4.182, 8.363, 0.0], [-8.363, 4.182, 0.0], [0.0, 0.0, 53.76]], "symbols": "O Ba Zr O O Ba O O Ba Zr O O Ba O O Ba Zr O O Ba O O Ba Zr O O Ba O O Ba Zr O O Ba O O Ba Zr O O Ba O O Ba Zr O O Ba O O Ba Zr O O Ba O O Ba Zr O O Ba O O Ba Zr O O Ba O O Ba Zr O O Ba O O Ba Zr O O Ba O O Ba Zr O O Ba O O Ba Zr O O Ba O O Ba Zr O O Ba O Cd Te Te Cd Cd Te Te Cd Cd Te Te Cd Cd Te Te Cd Cd Te Te Cd Cd Te Te Cd Cd Te Te Cd Cd Te Te Cd Cd Te Te Cd Cd Te Te Cd Cd Te Te Cd Cd Te Te Cd Cd Te Te Cd Cd Te Te Cd", "substrate_atoms": 105, "positions_from_the_learned_potential_A": [[-4.19, 4.19, 6.85], [-2.09, 6.28, 6.97], [-4.18, 4.18, 8.92], [-2.1, 4.18, 8.92], [-4.19, 6.27, 8.92], [-2.09, 6.27, 10.93], [-4.19, 4.19, 11.07], [-2.09, 6.27, 13.53], [-4.18, 4.18, 13.67], [-2.09, 6.27, 15.65], [-4.18, 6.27, 15.65], [-2.09, 4.18, 15.65], [-4.18, 4.18, 17.63], [-2.09, 6.27, 17.77], [-4.11, 4.28, 20.18], [-2.09, 6.27, 20.39], [-4.16, 4.18, 22.31], [-2.08, 4.16, 22.43], [-4.15, 6.28, 22.42], [-2.11, 6.25, 24.42], [-4.37, 4.07, 24.33], [-4.19, 8.37, 6.85], [-2.09, 10.46, 6.97], [-4.18, 8.37, 8.92], [-2.1, 8.36, 8.92], [-4.19, 10.46, 8.92], [-2.09, 10.45, 10.93], [-4.19, 8.37, 11.07], [-2.09, 10.45, 13.53], [-4.18, 8.36, 13.67], [-2.09, 10.45, 15.65], [-4.18, 10.45, 15.65], [-2.09, 8.36, 15.65], [-4.18, 8.36, 17.63], [-2.09, 10.45, 17.77], [-4.21, 8.35, 20.32], [-2.12, 10.45, 20.37], [-4.19, 8.37, 22.43], [-2.09, 8.38, 22.43], [-4.18, 10.44, 22.4], [-1.98, 10.54, 24.38], [-4.1, 8.29, 24.6], [4.17, 8.37, 6.85], [-6.27, 6.28, 6.97], [-0.0, 0.0, 8.92], [-6.28, 4.18, 8.92], [-0.01, 2.09, 8.92], [-6.28, 6.27, 10.93], [-0.01, 0.01, 11.07], [-6.27, 6.27, 13.53], [0.0, 0.0, 13.67], [-6.27, 6.27, 15.65], [0.0, 2.09, 15.65], [-6.27, 4.18, 15.65], [0.0, 0.0, 17.63], [-6.27, 6.27, 17.77], [-4.18, 12.54, 20.19], [-6.27, 6.27, 20.39], [-4.18, 12.54, 22.36], [-6.27, 4.18, 22.22], [0.01, 2.1, 22.4], [-6.24, 6.11, 24.39], [-8.34, 4.18, 24.38], [-0.01, 4.19, 6.85], [2.09, 6.28, 6.97], [-0.0, 4.18, 8.92], [2.09, 4.18, 8.92], [-0.01, 6.27, 8.92], [2.09, 6.27, 10.93], [-0.01, 4.19, 11.07], [2.09, 6.27, 13.53], [0.0, 4.18, 13.67], [2.09, 6.27, 15.65], [-0.0, 6.27, 15.65], [2.09, 4.18, 15.65], [0.0, 4.18, 17.63], [2.09, 6.27, 17.77], [0.05, 4.18, 20.32], [2.09, 6.27, 20.39], [0.01, 4.17, 22.43], [-6.27, 8.35, 22.53], [-0.02, 6.26, 22.43], [2.06, 6.43, 24.4], [-0.07, 4.24, 24.6], [-0.01, 8.37, 6.85], [-2.09, 2.09, 6.97], [-0.0, 8.37, 8.92], [2.09, 8.36, 8.92], [-0.01, 10.46, 8.92], [-2.09, 2.09, 10.93], [-0.01, 8.37, 11.07], [-2.09, 2.09, 13.53], [0.0, 8.36, 13.67], [-2.09, 2.09, 15.65], [0.0, 10.45, 15.65], [2.09, 8.36, 15.65], [0.0, 8.36, 17.63], [-2.09, 2.09, 17.77], [-0.04, 8.27, 20.19], [-2.06, 2.08, 20.37], [-0.01, 8.36, 22.32], [2.1, 8.35, 22.24], [-4.18, 2.09, 22.2], [-2.2, 2.01, 24.37], [0.21, 8.5, 24.33], [-4.14, 2.1, 46.91], [-2.97, 4.46, 46.9], [-7.41, 6.02, 46.9], [1.08, 7.32, 45.25], [-1.01, 3.14, 45.25], [-2.07, 1.06, 43.63], [0.05, 5.22, 43.63], [-6.24, 8.37, 42.03], [-2.05, 6.28, 42.03], [-3.1, 4.19, 40.43], [-7.28, 6.28, 40.43], [-5.19, 5.23, 38.83], [-1.01, 3.14, 38.83], [-2.05, 1.05, 37.23], [0.04, 5.23, 37.23], [-6.24, 8.37, 35.62], [-2.05, 6.28, 35.62], [-3.1, 4.19, 34.02], [-7.28, 6.28, 34.02], [-5.19, 5.23, 32.42], [-1.01, 3.14, 32.42], [-2.11, 1.08, 30.76], [-0.03, 5.26, 30.88], [0.02, 10.44, 29.02], [-8.32, 4.2, 29.25], [-3.0, 4.25, 27.43], [-6.92, 6.2, 27.76], [-0.34, 3.82, 26.73], [-6.23, 8.38, 46.91], [-5.06, 10.73, 46.9], [-1.14, 8.11, 46.9], [-5.2, 5.23, 45.25], [-3.1, 9.41, 45.25], [-4.16, 7.33, 43.63], [-6.22, 3.13, 43.63], [-4.14, 2.09, 42.03], [-8.33, 4.19, 42.03], [-5.19, 10.46, 40.43], [-1.01, 8.37, 40.43], [1.08, 7.32, 38.83], [-3.1, 9.41, 38.83], [-4.14, 7.32, 37.23], [-6.24, 3.14, 37.23], [-4.14, 2.09, 35.62], [-8.33, 4.19, 35.62], [-5.19, 10.46, 34.02], [-1.01, 8.37, 34.02], [1.08, 7.32, 32.42], [-3.1, 9.41, 32.42], [-4.09, 7.3, 30.88], [-6.19, 3.12, 30.76], [-6.23, 8.38, 29.45], [-2.06, 6.27, 29.2], [2.82, 6.38, 27.76], [-1.14, 8.28, 27.42], [-3.82, 8.7, 26.73]], "relaxed_positions_A": [[-4.19, 4.19, 6.85], [-2.09, 6.28, 6.97], [-4.18, 4.18, 8.92], [-2.1, 4.18, 8.92], [-4.19, 6.27, 8.92], [-2.09, 6.27, 10.93], [-4.19, 4.19, 11.07], [-2.09, 6.27, 13.53], [-4.18, 4.18, 13.67], [-2.09, 6.27, 15.65], [-4.18, 6.27, 15.65], [-2.09, 4.18, 15.65], [-4.18, 4.18, 17.63], [-2.09, 6.27, 17.77], [-4.13, 4.27, 20.2], [-2.09, 6.27, 20.39], [-4.16, 4.18, 22.33], [-2.07, 4.17, 22.44], [-4.16, 6.28, 22.43], [-2.1, 6.26, 24.41], [-4.35, 4.07, 24.34], [-4.19, 8.37, 6.85], [-2.09, 10.46, 6.97], [-4.18, 8.37, 8.92], [-2.1, 8.36, 8.92], [-4.19, 10.46, 8.92], [-2.09, 10.45, 10.93], [-4.19, 8.37, 11.07], [-2.09, 10.45, 13.53], [-4.18, 8.36, 13.67], [-2.09, 10.45, 15.65], [-4.18, 10.45, 15.65], [-2.09, 8.36, 15.65], [-4.18, 8.36, 17.63], [-2.09, 10.45, 17.77], [-4.21, 8.36, 20.33], [-2.12, 10.46, 20.38], [-4.18, 8.37, 22.42], [-2.1, 8.38, 22.44], [-4.18, 10.44, 22.42], [-1.99, 10.56, 24.38], [-4.12, 8.27, 24.62], [4.17, 8.37, 6.85], [-6.27, 6.28, 6.97], [-0.0, 0.0, 8.92], [-6.28, 4.18, 8.92], [-0.01, 2.09, 8.92], [-6.28, 6.27, 10.93], [-0.01, 0.01, 11.07], [-6.27, 6.27, 13.53], [0.0, 0.0, 13.67], [-6.27, 6.27, 15.65], [0.0, 2.09, 15.65], [-6.27, 4.18, 15.65], [0.0, 0.0, 17.63], [-6.27, 6.27, 17.77], [-4.18, 12.54, 20.21], [-6.26, 6.27, 20.39], [-4.18, 12.54, 22.37], [-6.27, 4.18, 22.26], [0.01, 2.1, 22.41], [-6.24, 6.14, 24.38], [-8.35, 4.18, 24.39], [-0.01, 4.19, 6.85], [2.09, 6.28, 6.97], [-0.0, 4.18, 8.92], [2.09, 4.18, 8.92], [-0.01, 6.27, 8.92], [2.09, 6.27, 10.93], [-0.01, 4.19, 11.07], [2.09, 6.27, 13.53], [0.0, 4.18, 13.67], [2.09, 6.27, 15.65], [0.0, 6.27, 15.65], [2.09, 4.18, 15.65], [0.0, 4.18, 17.63], [2.09, 6.27, 17.77], [0.04, 4.19, 20.33], [2.09, 6.28, 20.39], [0.01, 4.18, 22.41], [-6.27, 8.36, 22.53], [-0.02, 6.26, 22.43], [2.06, 6.41, 24.38], [-0.05, 4.26, 24.62], [-0.01, 8.37, 6.85], [-2.09, 2.09, 6.97], [-0.0, 8.37, 8.92], [2.09, 8.36, 8.92], [-0.01, 10.46, 8.92], [-2.09, 2.09, 10.93], [-0.01, 8.37, 11.07], [-2.09, 2.09, 13.53], [0.0, 8.36, 13.67], [-2.09, 2.09, 15.65], [0.0, 10.45, 15.65], [2.09, 8.36, 15.65], [0.0, 8.36, 17.63], [-2.09, 2.09, 17.77], [-0.04, 8.27, 20.2], [-2.06, 2.08, 20.38], [-0.01, 8.36, 22.33], [2.1, 8.36, 22.26], [-4.18, 2.09, 22.22], [-2.19, 1.99, 24.37], [0.19, 8.48, 24.34], [-4.16, 2.1, 46.97], [-2.98, 4.46, 46.96], [-7.42, 6.02, 46.97], [1.07, 7.32, 45.32], [-1.02, 3.14, 45.32], [-2.08, 1.06, 43.7], [0.04, 5.22, 43.69], [-6.25, 8.37, 42.1], [-2.07, 6.28, 42.1], [-3.11, 4.19, 40.5], [-7.29, 6.28, 40.5], [-5.2, 5.23, 38.89], [-1.02, 3.14, 38.89], [-2.07, 1.05, 37.29], [0.03, 5.23, 37.29], [-6.25, 8.37, 35.69], [-2.07, 6.28, 35.69], [-3.11, 4.19, 34.09], [-7.29, 6.28, 34.09], [-5.2, 5.23, 32.48], [-1.02, 3.14, 32.48], [-2.11, 1.07, 30.84], [-0.03, 5.25, 30.94], [0.02, 10.45, 29.1], [-8.33, 4.19, 29.3], [-3.0, 4.24, 27.51], [-6.92, 6.19, 27.8], [-0.33, 3.82, 26.73], [-6.25, 8.38, 46.97], [-5.07, 10.73, 46.96], [-1.15, 8.11, 46.97], [-5.21, 5.23, 45.32], [-3.11, 9.41, 45.32], [-4.17, 7.33, 43.7], [-6.24, 3.13, 43.69], [-4.16, 2.09, 42.1], [-8.34, 4.19, 42.1], [-5.2, 10.46, 40.5], [-1.02, 8.37, 40.5], [1.07, 7.32, 38.89], [-3.11, 9.41, 38.89], [-4.16, 7.32, 37.29], [-6.25, 3.14, 37.29], [-4.16, 2.09, 35.69], [-8.34, 4.19, 35.69], [-5.2, 10.46, 34.09], [-1.02, 8.37, 34.09], [1.07, 7.32, 32.48], [-3.11, 9.41, 32.48], [-4.11, 7.3, 30.94], [-6.2, 3.12, 30.84], [-6.24, 8.38, 29.49], [-2.07, 6.27, 29.26], [2.8, 6.38, 27.8], [-1.15, 8.3, 27.5], [-3.82, 8.71, 26.73]], "largest_force_eV_per_A": 0.051}, "notes_on_the_results": {"warnings": ["CdTe's bare levels, and so the dipole, are those of its partly filled plane, and may be far from a real surface's. So may the line-up, where the crystals hardly bond.", "Alone, the slab of CdTe has rearranged, moving an atom of Cd by 1.5 Å. Its bare levels are that slab's, and the work is measured against it."]}, "run_times": ["structure search with the learned potential PET-MAD and D3 (161 atoms): 286 s on 16 vCPUs (AMD EPYC).", "r²SCAN+rVV10 potentials and edges of a bulk crystal in our DFT code, 2 runs (2 to 7 atoms): 4 to 8 s each on 16 vCPUs (AMD EPYC).", "HSE06 band edges of a bulk crystal in our DFT code, 2 runs (2 to 7 atoms): 9 s each on 16 vCPUs (AMD EPYC).", "r²SCAN+rVV10 relaxation of a slab in our DFT code, 6 runs (56 to 161 atoms): 51 to 3,630 s each on 16 vCPUs (AMD EPYC, Intel Xeon).", "r²SCAN+rVV10 single point of a slab in our DFT code, 5 runs (56 to 161 atoms): 32 to 278 s each on 16 vCPUs (AMD EPYC, Intel Xeon)."]}